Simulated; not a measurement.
{"solid": "MoCl5", "about": "A crystal that was tested as a rival to conductors in their atomic layer deposition. It may be unstable, or no solid at these temperatures. It was relaxed from 3 structures of databases, of which the lowest goes on, with no shaking. No other forms were searched, so this needn't be the lowest or the usual one.", "method": "Plane-wave PAW DFT, with no Hubbard U or spin–orbit coupling. rev-vdW-DF2 made the structures, and the other functionals are single points on those. Each energy had a search for lower electronic states, and is extrapolated to no smearing. optB88-vdW is close kin to rev-vdW-DF2, so their agreement shows little, and RPBE has no dispersion, which leaves layered and molecular crystals strained or unbound. Every functional's thermal terms come from rev-vdW-DF2's harmonic phonons (by phonopy), at a fixed volume, with no electronic, magnetic or configurational entropy. Melting, sublimation and other changes of phase are ignored.", "lab_check": "This sort of solid hasn't been checked against measurements here.", "formation_in_eV_an_atom": {"from": "solid Mo and Cl₂ as an ideal gas at 1 bar", "static_energy": {"rev-vdW-DF2": -0.991, "r²SCAN+rVV10": -1.101, "optB88-vdW": -1.075, "RPBE": -0.738}, "agreement_on_that": "The methods agree on the sign, and range over 0.36 eV an atom, or 37% of their mean.", "enthalpy_at_298_K": {"rev-vdW-DF2": -0.974, "r²SCAN+rVV10": -1.085, "optB88-vdW": -1.059, "RPBE": -0.721}, "free_energy_at_200_°C": {"rev-vdW-DF2": -0.672, "r²SCAN+rVV10": -0.782, "optB88-vdW": -0.756, "RPBE": -0.419}, "free_energy_at_300_°C": {"rev-vdW-DF2": -0.61, "r²SCAN+rVV10": -0.72, "optB88-vdW": -0.695, "RPBE": -0.357}, "free_energy_at_400_°C": {"rev-vdW-DF2": -0.55, "r²SCAN+rVV10": -0.66, "optB88-vdW": -0.634, "RPBE": -0.297}}, "in_rev-vdW-DF2": {"space_group": "P-1 (2)", "volume_in_Å³_an_atom": 25.05, "shortest_distances_in_Å": {"Cl–Cl": 3.251, "Cl–Mo": 2.258}, "structure": {"cell": {"a_Å": 6.067, "b_Å": 6.585, "c_Å": 9.004, "alpha": 108.573, "beta": 90.336, "gamma": 116.481}, "fractional_positions": "Mo 0.1058 0.7174 0.7187; Mo 0.8942 0.2826 0.2813; Cl 0.2474 0.6897 0.4545; Cl 0.1229 0.1207 0.3518; Cl 0.7526 0.3103 0.5455; Cl 0.4459 0.0819 0.8401; Cl 0.8771 0.8793 0.6482; Cl 0.5541 0.9181 0.1599; Cl 0.0704 0.3119 0.0632; Cl 0.3068 0.5037 0.7427; Cl 0.6932 0.4963 0.2573; Cl 0.9296 0.6881 0.9368"}, "other_forms": [{"space_group": "Pnma (62)", "higher_by_eV_an_atom": 0.002}, {"space_group": "P2_1/c (14)", "higher_by_eV_an_atom": 0.003}], "phonons": {"atoms_in_the_supercell": 36, "highest_in_cm⁻¹_with_no_LO–TO_splitting": 397, "zero_point_energy_in_eV_an_atom": 0.033, "entropy_at_298_K_in_J/K_a_mole_of_formula_units": 214.0}}, "Kohn–Sham_gap_in_eV_on_the_k-mesh,_which_can_miss_the_band_edges_or_a_crossing": {"rev-vdW-DF2": 0.0, "r²SCAN+rVV10": 0.14, "optB88-vdW": 0.0, "RPBE": 0.0}, "moments_in_μB": {"rev-vdW-DF2": {"largest_on_an_atom": 0.82, "net_a_formula_unit": 1.0}, "r²SCAN+rVV10": {"largest_on_an_atom": 0.86, "net_a_formula_unit": 1.0}, "optB88-vdW": {"largest_on_an_atom": 0.82, "net_a_formula_unit": 1.0}, "RPBE": {"largest_on_an_atom": 0.84, "net_a_formula_unit": 1.0}}, "doubts": ["Only collinear magnetic orders that fit this cell were searched. Without a U these functionals describe such a salt's open d shells poorly.", "Some of these results are doubtful; see the notes after them."], "notes_on_the_results": {"doubts": ["0.7% of its modes are imaginary, down to 47i cm⁻¹, so either this structure would distort or the supercell or its k-mesh is too small. They count as 50 cm⁻¹, which makes its entropy doubtful."]}, "run_times": ["rev-vdW-DF2 relaxation of a crystal, 6 runs (12 to 48 atoms): 14 to 47 s each on 16 vCPUs (AMD EPYC).", "rev-vdW-DF2 single point, with a search for lower electronic states, 6 runs (12 to 48 atoms): 25 to 166 s each on 16 vCPUs (AMD EPYC).", "r²SCAN+rVV10 single point, with a search for lower electronic states (12 atoms): 35 s on 16 vCPUs (AMD EPYC).", "optB88-vdW single point, with a search for lower electronic states (12 atoms): 30 s on 16 vCPUs (AMD EPYC).", "RPBE single point, with a search for lower electronic states (12 atoms): 13 s on 16 vCPUs (AMD EPYC).", "rev-vdW-DF2 forces for phonopy's finite displacements, in the DFT code (36 atoms): 204 s on 16 vCPUs (AMD EPYC)."]}